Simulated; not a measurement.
{"material": "P4mm BaTiO₃(110) on Fm-3m CdO(100)", "family": "junctions of semiconductors and insulators", "design": {"substrate": "CdO", "film": "BaTiO3", "fit": 1}, "method": "One abrupt interface between two stoichiometric slabs in vacuum, at 0 K, with the film strained to the substrate. Indices are on the axes of each space group's standard setting. Each crystal was relaxed beforehand in r²SCAN+rVV10 in VASP. The learned potential PET-MAD ranked its faces and endings, and with D3 chose the arrangement, and but for magnetic metals and some other magnets set the film's thinning and inner displacements and each slab's far face, which DFT holds as they are. r²SCAN+rVV10 in our DFT code (PAW, 480 eV, dipole correction) relaxed up to 6 Å on each side of the interface, and the same atoms of each slab alone, for up to three pairs of endings. The values are those of the pair with the highest work of separation less the cost of its two cuts, which is the potential's less what the bare slabs gain in DFT. Band edges are those of the unstrained bulk crystals in HSE06, plus any spin–orbit shift from r²SCAN in VASP, lined up by the atoms' potentials in each slab's middle, and followed to the interface along any field there.", "check_against_measurements": {"summary": "The valence offsets were compared with published measurements on 103 pairs, whatever face was measured, and the conduction offsets on 40, many of them derived from measured gaps. They were 0.91 and 0.93 eV off (root mean square). Half of the valence offsets were within 0.38 eV, but 19 missed by over 1 eV, and the worst by 3.9 eV. Sorted afterwards, those with a face that is said to be made neutral by a partly filled plane, or with a warning of a field, did no better than predicting no change, and those with a gap of over 6 eV were about 1.2 eV off. The work and the dipole are unchecked. About a fifth of the library was added after this comparison: most of its magnets, ordered alloys and semimetals, every crystal of over 24 atoms, and those with Pr, Nd or a noble gas.", "properties": {"valence offset": {"bar": "missed, with a mean error in a change of 0.92 eV, against a bar of 0.35 and 1.76 for predicting no change", "least_change_taken_as_resolved": "0.95 eV"}, "conduction offset": {"bar": "missed, with a mean error in a change of 0.70 eV, against a bar of 0.35 and 1.42 for predicting no change", "least_change_taken_as_resolved": "0.95 eV"}}}, "known_limit": "Our DFT code often warns that a k-mesh, which is shifted off Γ, lacks the crystal's symmetry. For 107 bulk crystals with that warning, the HSE06 gaps were within 0.1 eV of VASP's. Its effect on the slabs is untested.", "warnings": ["Nothing tests how far the two crystals would react in time, or whether this interface could be grown. Other faces, endings or oxygen contents can give very different values."], "caution": "Some of these results are doubtful; see the notes after them.", "substrate": {"formula": "CdO", "space_group": "Fm-3m", "lattice_lengths_A": [4.706, 4.706, 4.706], "face": "(100)", "cells_in_the_ending": 1, "outer_planes_before_relaxing": "CdO, CdO at 2.4 Å", "on_the_relaxed_bare_face": "each element's outermost atom lies at a depth of 0.0 Å for O and 0.0 Å for Cd", "hse06_gap_eV": 0.88, "r2scan_rvv10_gap_without_spin_orbit_coupling_eV": 0.06, "spin_orbit_coupling_included": true, "bare_ionisation_energy_eV": 5.72, "bare_electron_affinity_eV": 4.84}, "film": {"formula": "BaTiO3", "space_group": "P4mm", "lattice_lengths_A": [3.976, 3.976, 4.038], "face": "(110)", "cells_in_the_ending": 1, "outer_planes_before_relaxing": "O, BaTiO at 1.4 Å, O₂ at 2.8 Å (the cut goes through a plane of O₂, and leaves it partly filled, with O)", "on_the_relaxed_bare_face": "each element's outermost atom lies at a depth of 0.0 Å for O, 1.0 Å for Ba and 1.3 Å for Ti", "note": "The lattice lengths are the unstrained crystal's, and the bare levels the strained film's.", "hse06_gap_eV": 3.28, "r2scan_rvv10_gap_without_spin_orbit_coupling_eV": 2.21, "spin_orbit_coupling_included": true, "bare_ionisation_energy_eV": 6.96, "bare_electron_affinity_eV": 3.68}, "fit": "3 cells of BaTiO₃(110) on 6 of CdO(100), with [1-11] along [011], in 66.4 Å² and 225 atoms; the film is strained by +1.5% and −4.0% in the plane and +1.4% along its normal", "values": {"valence_offset_eV": -1.29, "conduction_offset_eV": 1.11, "work_of_separation_J_per_m2": 0.83, "shortest_distance_across_A": 2.22, "interface_dipole_eV": -0.05, "alignment": "straddling (type I), with the lower conduction edge in CdO and the higher valence edge in CdO"}, "standard_errors": {}, "definitions": {"valence_offset_eV": "The film's valence edge less the substrate's.", "conduction_offset_eV": "The film's conduction edge less the substrate's.", "work_of_separation_J_per_m2": "The energy to part the interface into two relaxed slabs, with the film still strained.", "shortest_distance_across_A": "The shortest distance between an atom of the substrate and one of the film.", "interface_dipole_eV": "How far joining raises the film's levels against the substrate's, from where a common vacuum level puts them."}, "search": ["the learned potential PET-MAD, with D3's dispersion, relaxed 32 placings, and has a work of separation of 0.81 J/m² for this one", "CdO ends, before relaxing and in one cell of its face, in CdO, CdO at 2.4 Å", "BaTiO₃ ends, before relaxing and in one cell of its face, in O, BaTiO at 1.4 Å, O₂ at 2.8 Å (the cut goes through a plane of O₂, and leaves it partly filled, with O)"], "other_endings": [], "bonding": "shortest distance across 2.22 Å (O–Cd, the film's atom first); contacts within 1.17 times their covalent radii and 0.7 Å of both atoms' shortest: O–Cd 4.5 per nm² at 2.22–2.38 Å, Ba–O 3.0 per nm² at 2.89–2.98 Å, Ba–Cd 3.0 per nm² at 3.45–3.51 Å", "structure": {"cell_A": [[6.655, 0.0, 0.0], [0.0, 9.982, 0.0], [0.0, 0.0, 56.0]], "symbols": "Cd O Cd O Cd O Cd O Cd O Cd O Cd O Cd O Cd O Cd O Cd O Cd O Cd O Cd O Cd O Cd O Cd O Cd O Cd O Cd O Cd O Cd O Cd O Cd O Cd O Cd O Cd O Cd O Cd O Cd O Cd O Cd O Cd O Cd O Cd O Cd O Cd O Cd O Cd O Cd O Cd O Cd O Cd O Cd O Cd O Cd O Cd O Cd O Cd O Cd O Cd O Cd O Cd O Cd O Cd O Cd O Cd O Cd O Cd O Cd O O Ba Ti O O O Ba Ti O O O Ba Ti O O O Ba Ti O O O Ba Ti O O O Ba Ti O O O Ba Ti O O O Ba Ti O O O Ba Ti O O O Ba Ti O O O Ba Ti O O O Ba Ti O O O Ba Ti O O O Ba Ti O O O Ba Ti O O O Ba Ti O O O Ba Ti O O O Ba Ti O O O Ba Ti O O O Ba Ti O O O Ba Ti O O", "substrate_atoms": 120, "positions_from_the_learned_potential_A": [[1.66, 1.66, 6.68], [6.65, 9.98, 6.68], [6.65, 9.98, 9.01], [1.66, 1.66, 9.02], [1.66, 1.66, 11.35], [0.0, 0.0, 11.35], [0.0, 0.0, 13.7], [1.66, 1.66, 13.7], [1.66, 1.66, 16.05], [0.0, 0.0, 16.05], [0.0, 0.0, 18.41], [1.66, 1.66, 18.41], [1.66, 1.66, 20.76], [0.0, 0.0, 20.76], [0.0, 0.0, 23.11], [1.66, 1.66, 23.11], [1.65, 1.66, 25.39], [6.63, 9.96, 25.43], [6.65, 9.96, 27.74], [1.51, 1.68, 27.64], [1.66, 4.99, 6.68], [6.65, 3.33, 6.68], [6.65, 3.33, 9.01], [1.66, 4.99, 9.02], [1.66, 4.99, 11.35], [0.0, 3.33, 11.35], [0.0, 3.33, 13.7], [1.66, 4.99, 13.7], [1.66, 4.99, 16.05], [0.0, 3.33, 16.05], [0.0, 3.33, 18.41], [1.66, 4.99, 18.41], [1.66, 4.99, 20.76], [0.0, 3.33, 20.76], [0.0, 3.33, 23.11], [1.66, 4.99, 23.11], [1.67, 5.01, 25.48], [6.65, 3.33, 25.39], [0.01, 3.35, 27.66], [1.64, 5.1, 27.99], [1.66, 8.32, 6.68], [6.65, 6.65, 6.68], [6.65, 6.65, 9.01], [1.66, 8.32, 9.02], [1.66, 8.32, 11.35], [0.0, 6.65, 11.35], [0.0, 6.65, 13.7], [1.66, 8.32, 13.7], [1.66, 8.32, 16.05], [0.0, 6.65, 16.05], [0.0, 6.65, 18.41], [1.66, 8.32, 18.41], [1.66, 8.32, 20.76], [0.0, 6.65, 20.76], [0.0, 6.65, 23.11], [1.66, 8.32, 23.11], [1.68, 8.31, 25.48], [0.04, 6.66, 25.48], [0.01, 6.7, 27.85], [1.83, 8.29, 27.88], [4.99, 1.66, 6.68], [3.33, 9.98, 6.68], [3.32, 9.98, 9.01], [4.99, 1.66, 9.02], [4.99, 1.66, 11.35], [3.33, 0.0, 11.35], [3.33, 0.0, 13.7], [4.99, 1.66, 13.7], [4.99, 1.66, 16.05], [3.33, 0.0, 16.05], [3.33, 0.0, 18.41], [4.99, 1.66, 18.41], [4.99, 1.66, 20.76], [3.33, 0.0, 20.76], [3.33, 0.0, 23.11], [4.99, 1.66, 23.11], [4.98, 1.67, 25.47], [3.34, 9.98, 25.44], [3.24, 0.07, 27.73], [4.9, 1.61, 27.96], [4.99, 4.99, 6.68], [3.33, 3.33, 6.68], [3.32, 3.33, 9.01], [4.99, 4.99, 9.02], [4.99, 4.99, 11.35], [3.33, 3.33, 11.35], [3.33, 3.33, 13.7], [4.99, 4.99, 13.7], [4.99, 4.99, 16.05], [3.33, 3.33, 16.05], [3.33, 3.33, 18.41], [4.99, 4.99, 18.41], [4.99, 4.99, 20.76], [3.33, 3.33, 20.76], [3.33, 3.33, 23.11], [4.99, 4.99, 23.11], [5.0, 5.0, 25.41], [3.31, 3.33, 25.48], [3.33, 3.32, 27.83], [5.08, 4.88, 27.67], [4.99, 8.32, 6.68], [3.33, 6.65, 6.68], [3.32, 6.65, 9.01], [4.99, 8.32, 9.02], [4.99, 8.32, 11.35], [3.33, 6.65, 11.35], [3.33, 6.65, 13.7], [4.99, 8.32, 13.7], [4.99, 8.32, 16.05], [3.33, 6.65, 16.05], [3.33, 6.65, 18.41], [4.99, 8.32, 18.41], [4.99, 8.32, 20.76], [3.33, 6.65, 20.76], [3.33, 6.65, 23.11], [4.99, 8.32, 23.11], [5.0, 8.31, 25.46], [3.33, 6.65, 25.45], [3.43, 6.63, 27.77], [5.02, 8.31, 27.83], [2.33, 2.91, 49.32], [0.14, 2.08, 48.31], [3.35, 2.29, 48.04], [4.68, 3.67, 48.14], [4.66, 1.17, 46.79], [2.4, 2.89, 46.64], [2.37, 0.49, 45.26], [1.22, 3.92, 45.32], [2.36, 5.39, 45.32], [2.38, 2.9, 43.86], [4.6, 1.24, 43.9], [0.13, 2.16, 42.45], [3.43, 2.24, 42.45], [4.59, 3.72, 42.45], [4.6, 1.24, 41.01], [2.38, 2.9, 41.05], [2.35, 0.49, 39.6], [1.21, 3.9, 39.6], [2.37, 5.39, 39.6], [2.38, 2.9, 38.16], [4.6, 1.24, 38.2], [0.13, 2.16, 36.75], [3.43, 2.24, 36.75], [4.59, 3.72, 36.75], [4.6, 1.25, 35.27], [2.38, 2.9, 35.36], [2.38, 0.49, 33.94], [1.22, 3.94, 33.88], [2.36, 5.38, 33.92], [2.42, 2.9, 32.57], [4.7, 1.17, 32.37], [0.18, 2.09, 30.85], [3.44, 2.29, 31.22], [4.71, 3.71, 31.1], [2.46, 2.88, 29.89], [4.55, 6.24, 49.32], [2.36, 5.41, 48.31], [5.57, 5.61, 48.04], [0.24, 7.0, 48.14], [0.23, 4.5, 46.79], [4.62, 6.22, 46.64], [4.59, 3.82, 45.26], [3.44, 7.24, 45.32], [4.57, 8.71, 45.32], [4.6, 6.23, 43.86], [0.17, 4.57, 43.9], [2.35, 5.48, 42.45], [5.65, 5.57, 42.45], [0.15, 7.05, 42.45], [0.17, 4.57, 41.01], [4.6, 6.23, 41.05], [4.57, 3.82, 39.6], [3.43, 7.23, 39.6], [4.59, 8.72, 39.6], [4.6, 6.23, 38.16], [0.17, 4.57, 38.2], [2.35, 5.48, 36.75], [5.65, 5.57, 36.75], [0.15, 7.05, 36.75], [0.15, 4.57, 35.3], [4.59, 6.24, 35.37], [4.59, 3.83, 33.96], [3.43, 7.25, 33.85], [4.56, 8.71, 33.88], [4.62, 6.2, 32.62], [0.21, 4.53, 32.44], [2.18, 5.37, 30.75], [5.46, 5.6, 31.16], [0.13, 6.99, 30.97], [4.36, 6.28, 29.96], [0.12, 9.56, 49.32], [4.58, 8.74, 48.31], [1.13, 8.94, 48.04], [2.46, 0.35, 48.14], [2.45, 7.83, 46.79], [0.18, 9.55, 46.64], [0.15, 7.14, 45.26], [5.66, 0.59, 45.32], [0.14, 2.06, 45.32], [0.17, 9.56, 43.86], [2.38, 7.9, 43.9], [4.57, 8.81, 42.45], [1.21, 8.89, 42.45], [2.37, 0.4, 42.45], [2.38, 7.9, 41.01], [0.17, 9.56, 41.05], [0.13, 7.15, 39.6], [5.65, 0.58, 39.6], [0.15, 2.06, 39.6], [0.17, 9.56, 38.16], [2.38, 7.9, 38.2], [4.57, 8.81, 36.75], [1.21, 8.89, 36.75], [2.37, 0.4, 36.75], [2.36, 7.91, 35.27], [0.16, 9.57, 35.36], [0.14, 7.14, 33.92], [5.68, 0.58, 33.88], [0.15, 2.05, 33.87], [0.22, 9.51, 32.59], [2.42, 7.79, 32.37], [4.56, 8.75, 30.68], [1.17, 8.94, 31.18], [2.45, 0.34, 31.1], [0.12, 9.65, 29.95]], "relaxed_positions_A": [[1.66, 1.66, 6.68], [6.65, 9.98, 6.68], [6.65, 9.98, 9.01], [1.66, 1.66, 9.02], [1.66, 1.66, 11.35], [0.0, 0.0, 11.35], [0.0, 0.0, 13.7], [1.66, 1.66, 13.7], [1.66, 1.66, 16.05], [0.0, 0.0, 16.05], [0.0, 0.0, 18.41], [1.66, 1.66, 18.41], [1.66, 1.66, 20.76], [0.0, 0.0, 20.76], [0.0, 0.0, 23.11], [1.66, 1.66, 23.11], [1.65, 1.66, 25.39], [6.63, 9.96, 25.43], [6.64, 9.96, 27.75], [1.5, 1.68, 27.63], [1.66, 4.99, 6.68], [6.65, 3.33, 6.68], [6.65, 3.33, 9.01], [1.66, 4.99, 9.02], [1.66, 4.99, 11.35], [0.0, 3.33, 11.35], [0.0, 3.33, 13.7], [1.66, 4.99, 13.7], [1.66, 4.99, 16.05], [0.0, 3.33, 16.05], [0.0, 3.33, 18.41], [1.66, 4.99, 18.41], [1.66, 4.99, 20.76], [0.0, 3.33, 20.76], [0.0, 3.33, 23.11], [1.66, 4.99, 23.11], [1.67, 5.01, 25.48], [6.65, 3.33, 25.39], [0.02, 3.35, 27.66], [1.64, 5.11, 27.97], [1.66, 8.32, 6.68], [6.65, 6.65, 6.68], [6.65, 6.65, 9.01], [1.66, 8.32, 9.02], [1.66, 8.32, 11.35], [0.0, 6.65, 11.35], [0.0, 6.65, 13.7], [1.66, 8.32, 13.7], [1.66, 8.32, 16.05], [0.0, 6.65, 16.05], [0.0, 6.65, 18.41], [1.66, 8.32, 18.41], [1.66, 8.32, 20.76], [0.0, 6.65, 20.76], [0.0, 6.65, 23.11], [1.66, 8.32, 23.11], [1.68, 8.31, 25.48], [0.04, 6.67, 25.48], [0.01, 6.7, 27.85], [1.83, 8.3, 27.88], [4.99, 1.66, 6.68], [3.33, 9.98, 6.68], [3.32, 9.98, 9.01], [4.99, 1.66, 9.02], [4.99, 1.66, 11.35], [3.33, 0.0, 11.35], [3.33, 0.0, 13.7], [4.99, 1.66, 13.7], [4.99, 1.66, 16.05], [3.33, 0.0, 16.05], [3.33, 0.0, 18.41], [4.99, 1.66, 18.41], [4.99, 1.66, 20.76], [3.33, 0.0, 20.76], [3.33, 0.0, 23.11], [4.99, 1.66, 23.11], [4.98, 1.67, 25.48], [3.34, 9.98, 25.44], [3.24, 0.07, 27.74], [4.89, 1.6, 27.96], [4.99, 4.99, 6.68], [3.33, 3.33, 6.68], [3.32, 3.33, 9.01], [4.99, 4.99, 9.02], [4.99, 4.99, 11.35], [3.33, 3.33, 11.35], [3.33, 3.33, 13.7], [4.99, 4.99, 13.7], [4.99, 4.99, 16.05], [3.33, 3.33, 16.05], [3.33, 3.33, 18.41], [4.99, 4.99, 18.41], [4.99, 4.99, 20.76], [3.33, 3.33, 20.76], [3.33, 3.33, 23.11], [4.99, 4.99, 23.11], [5.0, 4.99, 25.42], [3.31, 3.33, 25.48], [3.33, 3.32, 27.84], [5.09, 4.87, 27.67], [4.99, 8.32, 6.68], [3.33, 6.65, 6.68], [3.32, 6.65, 9.01], [4.99, 8.32, 9.02], [4.99, 8.32, 11.35], [3.33, 6.65, 11.35], [3.33, 6.65, 13.7], [4.99, 8.32, 13.7], [4.99, 8.32, 16.05], [3.33, 6.65, 16.05], [3.33, 6.65, 18.41], [4.99, 8.32, 18.41], [4.99, 8.32, 20.76], [3.33, 6.65, 20.76], [3.33, 6.65, 23.11], [4.99, 8.32, 23.11], [5.0, 8.31, 25.46], [3.33, 6.64, 25.45], [3.44, 6.63, 27.78], [5.02, 8.3, 27.81], [2.33, 2.91, 49.32], [0.13, 2.09, 48.3], [3.34, 2.29, 48.04], [4.67, 3.68, 48.13], [4.66, 1.18, 46.79], [2.39, 2.9, 46.63], [2.36, 0.5, 45.26], [1.21, 3.92, 45.32], [2.35, 5.39, 45.31], [2.38, 2.91, 43.85], [4.6, 1.25, 43.89], [0.13, 2.16, 42.44], [3.43, 2.25, 42.44], [4.58, 3.73, 42.44], [4.6, 1.25, 41.0], [2.38, 2.91, 41.04], [2.35, 0.5, 39.59], [1.21, 3.91, 39.59], [2.36, 5.39, 39.59], [2.38, 2.91, 38.15], [4.6, 1.25, 38.19], [0.13, 2.16, 36.74], [3.43, 2.25, 36.74], [4.58, 3.73, 36.74], [4.59, 1.26, 35.26], [2.37, 2.91, 35.35], [2.38, 0.49, 33.93], [1.22, 3.93, 33.88], [2.35, 5.39, 33.91], [2.41, 2.89, 32.56], [4.69, 1.18, 32.37], [0.18, 2.09, 30.87], [3.43, 2.28, 31.21], [4.7, 3.71, 31.1], [2.45, 2.9, 29.88], [4.55, 6.24, 49.32], [2.35, 5.42, 48.3], [5.56, 5.62, 48.04], [0.24, 7.01, 48.13], [0.22, 4.51, 46.79], [4.61, 6.23, 46.63], [4.58, 3.82, 45.26], [3.43, 7.25, 45.32], [4.57, 8.72, 45.31], [4.6, 6.24, 43.85], [0.16, 4.58, 43.89], [2.35, 5.49, 42.44], [5.64, 5.57, 42.44], [0.15, 7.06, 42.44], [0.16, 4.58, 41.0], [4.6, 6.24, 41.04], [4.56, 3.83, 39.59], [3.43, 7.24, 39.59], [4.58, 8.72, 39.59], [4.6, 6.24, 38.15], [0.16, 4.58, 38.19], [2.35, 5.49, 36.74], [5.64, 5.57, 36.74], [0.15, 7.06, 36.74], [0.15, 4.58, 35.29], [4.59, 6.25, 35.36], [4.59, 3.83, 33.95], [3.43, 7.25, 33.86], [4.56, 8.72, 33.87], [4.62, 6.2, 32.6], [0.2, 4.53, 32.43], [2.2, 5.37, 30.79], [5.47, 5.6, 31.16], [0.14, 6.99, 30.97], [4.36, 6.29, 29.95], [0.11, 9.57, 49.32], [4.57, 8.74, 48.3], [1.12, 8.95, 48.04], [2.45, 0.35, 48.13], [2.44, 7.83, 46.79], [0.17, 9.55, 46.63], [0.15, 7.15, 45.26], [5.65, 0.6, 45.32], [0.13, 2.07, 45.31], [0.16, 9.57, 43.85], [2.38, 7.9, 43.89], [4.56, 8.82, 42.44], [1.21, 8.9, 42.44], [2.36, 0.4, 42.44], [2.38, 7.9, 41.0], [0.16, 9.57, 41.04], [0.13, 7.15, 39.59], [5.64, 0.58, 39.59], [0.15, 2.07, 39.59], [0.16, 9.57, 38.15], [2.38, 7.9, 38.19], [4.56, 8.82, 36.74], [1.21, 8.9, 36.74], [2.36, 0.4, 36.74], [2.36, 7.92, 35.26], [0.15, 9.57, 35.35], [0.14, 7.14, 33.91], [5.68, 0.58, 33.88], [0.15, 2.05, 33.87], [0.21, 9.51, 32.58], [2.42, 7.8, 32.36], [4.56, 8.75, 30.72], [1.16, 8.93, 31.17], [2.45, 0.35, 31.09], [0.1, 9.66, 29.94]], "largest_force_eV_per_A": 0.055}, "notes_on_the_results": {"warnings": ["r²SCAN all but closes CdO's gap, so its edges are less sure.", "In the slab of BaTiO₃, the elements' potentials have shifted from the bulk's by amounts that differ by 0.28 eV, and their mean places its edges.", "BaTiO₃'s bare levels, and so the dipole, are those of its partly filled plane, and may be far from a real surface's. So may the line-up, where the crystals hardly bond."]}, "run_times": ["structure search with the learned potential PET-MAD and D3 (225 atoms): 387 s on 16 vCPUs (AMD EPYC).", "r²SCAN+rVV10 potentials and edges of a bulk crystal in our DFT code, 2 runs (2 to 5 atoms): 6 to 7 s each on 16 vCPUs (AMD EPYC, Intel Xeon).", "HSE06 band edges of a bulk crystal in our DFT code, 2 runs (2 to 5 atoms): 5 to 14 s each on 16 vCPUs (AMD EPYC, Intel Xeon).", "r²SCAN+rVV10 relaxation of a slab in our DFT code, 3 runs (105 to 225 atoms): 267 to 1,541 s each on 16 vCPUs (Intel Xeon).", "r²SCAN+rVV10 single point of a slab in our DFT code, 3 runs (105 to 225 atoms): 91 to 737 s each on 16 vCPUs (Intel Xeon)."]}